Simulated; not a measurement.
{"subject": "a clean grain boundary", "material": "TiN (rock salt)", "boundary": "Σ67 (337)[1-10] symmetric tilt boundary", "method": "Plane-wave PAW DFT in our DFT code, at 0 K, without vibrations or spin–orbit coupling. The cell is a periodic bicrystal of 92 atoms, with two equivalent boundaries about 12 Å apart. r²SCAN relaxed its atoms (to 0.01 eV/Å, from a shaken start in place of the program's test for saddles) and its third vector, with the other two held at r²SCAN's bulk lattice. The boundary's energy is the bicrystal's excess over the perfect crystal, on the same k-points in the plane. The work of separation is the energy to part one boundary into two faces in 2 times its repeat, so it has no plastic work and no larger reconstruction. The faces are as the cut leaves them, and may keep part of the boundary. They may also be rough, or rebuild within that repeat as they relax. r²SCAN relaxed the faces on a coarser mesh, and their energy is on one as fine as the bicrystal's. Wherever its k-points in the plane aren't the bicrystal's, the work counts from a further single point of the bicrystal on them. The values in PBEsol and RPBE are single points on r²SCAN's structures, scaled evenly to each method's own bulk volume. The bicrystal's mesh has 90 k-points, a Gaussian smearing of 0.15 eV is extrapolated to none, and the smooth cutoff's middle is 510 eV in r²SCAN, 480 eV in PBEsol and 480 eV in RPBE. The search for lower electronic states was on for these energies.", "search": "Potentials only proposed the structures. 1,821 trials, many with annealing, varied the grains' slide and the boundary's number of atoms, in repeats of up to 2 coincidence cells, at the crystal's own composition. Most ran on the learned potential NEP89, and the learned potential PET-MAD ranked the best. The first two searches, which were independent, ended on the same energy. r²SCAN relaxed 6 candidates, and this is the lowest that ended soundly, or the simplest within 0.003 J/m² plus 0.7% of it. The cut is the weaker in r²SCAN of the two weakest that the potential found in 719 trials, in the boundary's own repeat and a larger one. It tried flat and wavy cuts, and others from annealing which side each atom goes to, on a fitted count of broken bonds.", "lab_check": "Our energies of conducting compounds' boundaries have no lab check, as we found no usable measurement.", "our_tests": "These are of samples from all our crystals. Of 62 boundaries searched again, about three times as long and from other seeds, 4 fell by 3 to 5% in energy and no other by over 1%. In 30, grains 1.7 times as thick changed the energy by 1.3% on average (at most 6.5%), and the excess volume by 0.03 Å (10% of its mean). Relaxing 13 again, with no symmetry and the program's own tolerances and test for saddles, left 12 within 0.5%, while one grain of the other transformed. On six, VASP's r²SCAN was within 3% of our DFT code's in the work of separation, and in the energy within 4%, or 0.003 J/m² for a twin of 0.02.", "doubts": ["Its work of separation is an upper bound, as a larger repeat or a further search may find a weaker cut."], "geometry": {"relation": "The upper grain is the lower one turned by 180° about the boundary's normal.", "disorientation_deg": 60.5, "lower_grain's_directions": {"x": "[1-10]", "y": "[77-6]"}, "r²SCAN_lattice_constants_A": [4.232, 4.232, 4.232], "in_series": ["symmetric tilt about [1-10], at 62.4° (the tilt angle, which is 0° on (001))"]}, "boundary_energy_J_m2": {"r²SCAN": 2.689, "PBEsol": 2.803, "RPBE": 2.287}, "work_of_separation_J_m2": {"r²SCAN": 2.66, "PBEsol": 2.85, "RPBE": 1.93}, "agreement": "The methods agree on the sign of the boundary's energy, and span 19% of r²SCAN's value. The methods agree on the sign of the work of separation, and span 35% of r²SCAN's value.", "r²SCAN_plain_faces": {"about": "r²SCAN relaxed the perfect crystal's slab, 14 Å thick or more and in its smallest repeat, at the flat cut on this plane that the potential found weakest. Where the grains' planes differ, it's the mean of their two slabs. They weren't rebuilt, and here lie well above the faces that the boundary's own cut leaves. The work to those faces is the work of that cleaving less the boundary's energy.", "work_of_cleaving_the_perfect_crystal_J_m2": 5.74, "work_of_separation_to_those_faces_J_m2": 3.05}, "r²SCAN_form": {"about": "A bond joins unlike atoms within 2.64 Å, so any between like atoms go uncounted. An atom is disturbed if its nearest shells, of twelve or more atoms, lie, as a root mean square, over a tenth of the shortest bond from their places in either grain. A hole's radius is the distance from its middle to the nearest nucleus. Counts are for one boundary.", "excess_volume_A3_per_A2": 0.57, "repeat_in_coincidence_cells": 1, "repeat's_area_A2": 36.7, "the_boundary's_plane_is": "no mirror or glide plane", "disturbed_atoms_per_nm2": 57.3, "net_bonds_missing_per_nm2": 19.1, "bonds_cut_in_separation_per_nm2": 20.5, "shortest_distances_A": {"bicrystal": {"N–N": 2.43, "N–Ti": 1.9, "Ti–Ti": 2.79}, "bulk": {"N–N": 2.99, "N–Ti": 2.12, "Ti–Ti": 2.99}}, "roomiest_hole's_radius_A": {"bicrystal": 2.0, "bulk": 1.83}}, "r²SCAN_sites": {"about": "The 12 most disturbed of the boundary's unlike sites, and then the bulk's.", "columns": ["element", "height_over_the_boundary_A", "in_each_repeat", "bonds", "shortest_bond_A", "mean_bond_A", "voronoi_volume_A3", "bader_charge_e"], "rows": [["Ti", 0.03, 1, 4, 1.9, 2.03, 11.3, 1.5], ["Ti", -0.09, 1, 5, 2.14, 2.17, 12.1, 1.66], ["N", 0.15, 1, 4, 1.98, 2.01, 11.7, -1.59], ["N", -0.36, 1, 7, 2.1, 2.27, 10.5, -1.88], ["N", 1.21, 1, 5, 2.01, 2.09, 10.1, -1.64], ["N", -1.19, 1, 5, 1.96, 2.09, 10.0, -1.6], ["Ti", 1.42, 1, 5, 2.01, 2.24, 12.1, 1.47], ["Ti", -1.64, 1, 6, 1.98, 2.11, 9.4, 2.01], ["Ti", 0.88, 1, 5, 1.98, 2.07, 10.9, 1.89], ["N", -1.6, 1, 4, 1.9, 2.0, 12.1, -1.61], ["Ti", -1.36, 1, 5, 2.04, 2.1, 10.8, 1.49], ["N", 1.6, 1, 6, 2.03, 2.13, 9.7, -1.91], ["Ti", "bulk", null, 6, 2.12, 2.12, 9.5, 1.83], ["N", "bulk", null, 6, 2.12, 2.12, 9.5, -1.83]]}, "r²SCAN_other_forms": [{"repeat_in_coincidence_cells": 1, "boundary_energy_J_m2": 2.7, "excess_volume_A3_per_A2": 0.58}, {"repeat_in_coincidence_cells": 1, "boundary_energy_J_m2": 2.733, "excess_volume_A3_per_A2": 0.56}], "r²SCAN_structure": {"about": "The relaxed bicrystal, in Cartesian Å. One boundary lies at z = 12.46, and the other at about 0.", "cell": [[2.993, 0.0, 0.0], [1.496, 12.248, 0.0], [0.0, 0.0, 24.919]], "atoms": ["Ti 3.74 11.90 0.03", "N 3.74 8.13 0.15", "Ti 2.24 9.20 0.88", "N 2.24 5.61 1.21", "Ti 2.24 2.07 1.42", "N 3.74 10.61 1.60", "Ti 3.74 6.88 1.85", "N 0.75 3.24 2.09", "Ti 2.24 11.81 2.54", "N 2.24 8.19 2.62", "Ti 2.24 4.48 2.88", "N 2.24 0.89 3.16", "Ti 3.74 9.48 3.39", "N 0.75 5.80 3.67", "Ti 0.75 2.12 3.96", "N 2.24 10.74 4.23", "Ti 2.24 7.08 4.45", "N 2.24 3.41 4.75", "Ti 3.74 12.06 4.99", "N 3.74 8.36 5.21", "Ti 0.75 4.72 5.49", "N 0.75 1.06 5.80", "Ti 2.24 9.63 6.00", "N 2.24 5.99 6.25", "Ti 2.24 2.35 6.57", "N 3.74 10.92 6.79", "Ti 3.74 7.26 7.02", "N 0.75 3.61 7.34", "Ti 2.24 12.18 7.61", "N 2.24 8.53 7.79", "Ti 2.24 4.90 8.07", "N 2.24 1.24 8.36", "Ti 3.74 9.77 8.57", "N 3.74 6.16 8.85", "Ti 0.75 2.50 9.26", "N 2.24 11.05 9.35", "Ti 2.24 7.43 9.64", "N 2.24 3.82 9.88", "Ti 2.24 0.10 10.11", "N 3.74 8.68 10.47", "Ti 0.75 4.97 10.82", "N 0.75 1.32 10.86", "Ti 2.24 10.00 11.09", "N 2.24 6.34 11.27", "N 3.74 11.18 12.09", "Ti 3.74 7.45 12.37", "Ti 0.75 0.35 12.49", "N 0.75 4.12 12.61", "Ti 2.24 3.04 13.34", "N 2.24 6.64 13.67", "Ti 2.24 10.17 13.88", "N 0.75 1.63 14.06", "Ti 0.75 5.37 14.31", "N 3.74 9.01 14.55", "Ti 2.24 0.44 15.00", "N 2.24 4.06 15.08", "Ti 2.24 7.77 15.34", "N 2.24 11.36 15.62", "Ti 0.75 2.77 15.85", "N 3.74 6.45 16.13", "Ti 3.74 10.13 16.42", "N 2.24 1.51 16.69", "Ti 2.24 5.17 16.91", "N 2.24 8.83 17.21", "Ti 0.75 0.19 17.45", "N 0.75 3.88 17.67", "Ti 3.74 7.53 17.95", "N 3.74 11.19 18.26", "Ti 2.24 2.62 18.46", "N 2.24 6.26 18.71", "Ti 2.24 9.90 19.03", "N 0.75 1.33 19.24", "Ti 0.75 4.99 19.48", "N 3.74 8.64 19.80", "Ti 2.24 0.07 20.06", "N 2.24 3.72 20.25", "Ti 2.24 7.35 20.52", "N 2.24 11.01 20.82", "Ti 0.75 2.47 21.03", "N 0.75 6.09 21.31", "Ti 3.74 9.75 21.72", "N 2.24 1.19 21.81", "Ti 2.24 4.82 22.10", "N 2.24 8.43 22.34", "Ti 2.24 12.14 22.57", "N 0.75 3.57 22.93", "Ti 3.74 7.28 23.28", "N 3.74 10.93 23.31", "Ti 2.24 2.25 23.55", "N 2.24 5.90 23.73", "N 0.75 1.07 24.55", "Ti 0.75 4.80 24.83"]}, "notes_on_the_results": {"doubts": ["In r²SCAN, PBEsol and RPBE the cleaved cell is spin-polarised."]}, "run_times": ["search for the boundary's low forms, on the learned potential NEP89 (in LAMMPS) and the learned potential PET-MAD, 2 runs: 1,007 to 1,013 s each on 16 vCPUs (AMD EPYC, Intel Xeon).", "r²SCAN relaxation of the bulk, in our DFT code (2 atoms): 16 s on 16 vCPUs (AMD EPYC).", "r²SCAN relaxation of one form of the boundary, with single points of it and of the perfect crystal, in our DFT code, 5 runs (92 atoms): 276 to 422 s each on 16 vCPUs (AMD EPYC).", "r²SCAN relaxation of one form of the boundary, with single points of it and of the perfect crystal, in our DFT code (184 atoms): 619 s on 32 vCPUs (AMD EPYC).", "r²SCAN single points of the bicrystal and the perfect crystal, in our DFT code, 3 runs (92 atoms): 2,058 to 5,332 s each on 16 vCPUs (Intel Xeon, Intel Xeon 6975P-C).", "search for the weakest cut, on the learned potential PET-MAD, 2 runs (92 to 184 atoms): 70 to 192 s each on 16 vCPUs (AMD EPYC).", "r²SCAN relaxation and single point of the cleaved cell, in our DFT code, 2 runs (92 atoms): 2,248 to 4,057 s each on 32 vCPUs (AMD EPYC).", "search for the weakest cut, by annealing on broken bonds and then on the learned potential PET-MAD, 2 runs (92 to 184 atoms): 158 to 336 s each on 16 vCPUs (AMD EPYC).", "r²SCAN relaxation and single point of the cleaved cell, in our DFT code, 2 runs (184 atoms): 293 to 325 s each on one H100.", "r²SCAN single point of the bicrystal, on the k-points of its wider cleaved cell, in our DFT code (92 atoms): 66 s on one H100.", "PBEsol relaxation of the bulk, in our DFT code (2 atoms): 14 s on 16 vCPUs (AMD EPYC).", "PBEsol single points of the bicrystal and the perfect crystal, in our DFT code (92 atoms): 671 s on 16 vCPUs (Intel Xeon).", "PBEsol single point of the cleaved cell, in our DFT code (184 atoms): 74 s on one H100.", "PBEsol single point of the bicrystal, on the k-points of its wider cleaved cell, in our DFT code (92 atoms): 36 s on one H100.", "RPBE relaxation of the bulk, in our DFT code (2 atoms): 17 s on 16 vCPUs (AMD EPYC).", "RPBE single points of the bicrystal and the perfect crystal, in our DFT code (92 atoms): 2,079 s on 16 vCPUs (Intel Xeon).", "RPBE single point of the cleaved cell, in our DFT code (184 atoms): 66 s on one H100.", "RPBE single point of the bicrystal, on the k-points of its wider cleaved cell, in our DFT code (92 atoms): 47 s on one H100.", "search for the perfect crystal's weakest flat cut, on the learned potential PET-MAD (56 atoms): 27 s on 8 vCPUs (AMD EPYC).", "r²SCAN relaxation and single point of the cleaved cell, in our DFT code (56 atoms): 2,096 s on 16 vCPUs (AMD EPYC)."]}